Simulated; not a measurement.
{"film": "amorphous In–Ga–Sn oxide (In:Ga:Sn = 1:1:1)", "defect": "an oxygen vacancy", "series": "Oxygen vacancies in amorphous In–Ga–Sn oxide (In:Ga:Sn = 1:1:1), from site to site", "method": "Plane-wave PAW DFT in our DFT code, at the one k-point (¼, ¼, ¼) and at the film's own fixed lattice. r²SCAN found the structures, with the middle of a smooth cutoff at 330 eV in the searches and then at 540 eV. HSE06, DD-PBE0 and HISS are single points at those structures, at 510 eV. DD-PBE0 has 1/ε∞ = 0.269 of exact exchange, by the film's calculated ε∞, and HISS is a double range-separated hybrid. An even number of electrons was relaxed without spin, and then tested for a lower magnetic state in r²SCAN, but in the hybrids only at saddles with a narrow gap. \"HSE06, relaxed\" is no single point, but has each structure converged again in HSE06. At each charge DFT relaxed starting structures about the site, and for a full shell that stayed there a learned potential proposed more. The lowest form at the site was taken, which needn't be the lowest in the cell. Where hops were searched, it then settled, step by step, into any lower minimum that it reaches with its electrons kept, either over less than 0.2 eV or, if that minimum is no hop away, by a way no higher than its lowest hop. Values are for the settled form unless they say otherwise. A vacancy lies at that O site of the perfect film which is left over when all O are matched to those by the least movement, so it can move while trapped electrons stay on some of the same metals. An ionised one often settles at another site, and its main level then includes that move. Annealing, which wasn't done, would let an ionised one find lower sites and the glass close up further about it, and so raise its levels. Where no other start held two electrons, some moved metals or an O by 1 to 3 Å to make room for them, and how fast such a form arises is unknown. A hop moves an O or H by over 1.5 Å to another site, or changes what an H is bonded to. It keeps any trapped electrons at every minimum and saddle on its way, and in r²SCAN has a barrier back of at least 0.15 eV. Its barrier is r²SCAN's highest saddle over the start, with no zero-point energy or correction for images. Where it has several, those within 0.1 eV of that one were tested too, and some lower ones, as where its prefactor is large. Its rate adds the waiting time over any of them that lengthens the wait by a quarter or more in some method. An untested one may still be the slowest. A rate is along that one way, and counts no time in any minimum but the start. A hop's end may fall further. A single hop may be undone, so these aren't the activation energies of diffusion. Climbing-image nudged elastic bands (NEBs) ran towards the likeliest neighbouring minima. A saddle was sought at each hump, and any that converged was relaxed down both sides, until saddles, or NEBs with no hump, joined the two ends, or a few rounds had run. The lowest hops found are given, with each sort of end in turn. Rates are from harmonic transition-state theory with quantum modes and no thermal expansion, times Skodje and Truhlar's tunnelling factor for a parabolic barrier. A prefactor is one saddle's rate divided by exp(−barrier/kT), so it includes the zero-point energy, which the barrier leaves out. Every method's rate has r²SCAN's prefactor, in which any other mode within 15 cm⁻¹ of zero counts as 15. The modes are the whole cell's, at the lower cutoff. Structures and charges are r²SCAN's. A metal counts as bonded to O and to H within 2.65 and 2.45 Å for In, 2.35 and 2.2 Å for Ga and 2.6 and 2.35 Å for Sn. A bond to O is broken or made if it passes that by 0.15 Å on both sides. Coordinates are in Å from the O, the vacant site, the H or the middle of two H.", "film's_making": "The film is modelled by 6 cubic and periodic cells of 152 atoms, with no surface and no hydrogen of their own. They're fully oxidised (In at +3, Ga at +3, Sn at +4), so no cation dopes them, and they have no carriers. A learned potential cooled each from a melt, at 30 K/ps from 1,900 to 700 K, at no pressure. Its cations began mixed at random, and cells so small can't show whether they would separate. r²SCAN relaxed the cells to zero pressure, though a cube keeps a shear stress, mostly of 1 to 2 GPa, and aged them: it put a vacancy (neutral, and +2) or a proton at each O, or a hydride beside each metal atom, relaxed, undid that and relaxed again, and kept forms that were over 0.04 eV lower with no O–O or metal–metal bond. A wider search can still find lower ones. A sputtered or ALD film isn't made so, and its structure may differ.", "known_errors": "A random sample of defects was repeated, across some tens of amorphous oxides of In or Sn with various other cations. At the same structures, 55 r²SCAN barriers differed in VASP by 0.04 eV (root mean square; 5% of their mean). Against the RPA at the same structures, 227 barriers differed by 14% of their mean in r²SCAN, 8% in HSE06, 7% in DD-PBE0 and 18% in HISS (root mean squares). On average r²SCAN's were 7% lower, and HISS's 7% higher. The following tests are of the same methods in amorphous In–Ga–Zn oxides, and not in this film. At 34 sites r²SCAN's search was repeated with twice the effort and another seed. Of their 50 lowest barriers, 37 stayed within 0.05 eV. The rest moved by a median of 24%, and three several-fold, mostly as the defect began in another form. At the full cutoff and with opposite finite differences, 12 hops' r²SCAN prefactors moved by 0.08 of a decade (root mean square; 20%), but the harmonic approximation itself wasn't tested. Converged again in cells eight times as large, in r²SCAN at the lower cutoff, 61 barriers moved by 0.10 eV (root mean square; 12% of their mean), and most where the defect rearranges the film widely. Nine more had saddles whose filled level lay over r²SCAN's conduction edge or within 0.3 eV of it, and at least four of those ionised. Even with their electrons kept at the defect, the nine fell by 25% on average (17% in HSE06 at those structures), and two by over 75%. ", "lab_check": "Nothing that this method gives for defects in this film has been checked against measurements. Against six measured amorphous oxides with Sn or Mg, HSE06's gaps were on average 31% too narrow, and HISS's and DD-PBE0's 12 and 15% off (root mean squares). What follows is of the same method in oxides of In, Ga and Zn alone. We found no measured barrier or rate that is known to be this defect's, so these values are unchecked. Models of films' anneals and transistors' drift that were built on like calculations have missed their tests against measurements.", "cell": {"atoms": "In19 Ga19 Sn19 O95", "side_Å": 12.48, "film's_density_g/cm³": 6.24}, "site": "cell 3, site 92 (GaSn2), an O that was chosen at random, apart from its cell's others", "charges": [{"charge": "+2", "start": {"vacant_O_site_in_the_perfect_film,_which_isn't_the_chosen_one": {"its_metals_(and_how_many_O_each_has)": "Ga at 1.86 Å (4 O), Sn at 2.00 Å (6 O), In at 2.08 Å (5 O)", "Bader_charge_e": -1.3, "electron's_potential_energy_over_the_mean_at_O_eV": -0.13}}, "search": "22 relaxations at neighbouring places, 30 NEBs and 30 saddles", "hops": [{"hop": "the vacancy moves", "saddles_on_the_way": 3, "at_the_highest": "a rearrangement on the way", "film's_change": {"furthest_move": "O by 1.51 Å", "move_over_0.5_Å": "5 O and 1 Ga", "bonds_broken": "1 In–O, 1 Ga–O and 2 Sn–O", "bonds_made": "1 In–O, 3 Ga–O and 1 Sn–O"}, "saddle": {"its_unstable_mode_moves_most": "Ga", "moving_O's_metals": "Sn at 1.93 Å (5 O), In at 2.07 Å (6 O)", "atoms_within_3.5_Å_of_the_moving_O_xyz": "O 0.00 0.00 0.00; Sn -0.55 -0.24 1.84; In 1.40 -0.88 -1.24; O -1.26 1.75 1.69; Ga -2.08 1.96 0.07; O 1.19 0.83 -2.48; O -0.69 -1.17 -2.59; O -0.29 -2.30 1.81; O 2.85 0.92 0.11; O -1.18 2.43 -1.41; Sn -0.83 0.99 -2.91; O 1.91 -2.63 -0.08; O -2.42 -1.05 2.09; Ga 2.76 0.61 2.05", "imaginary_wavenumber_cm⁻¹": 86}, "end": {"metals_about_the_emptied_site": "GaSn2"}, "end_over_the_start_eV": {"r²SCAN": 0.1, "HSE06": 0.1, "DD-PBE0": 0.11, "HISS": 0.17, "HSE06, relaxed": 0.11}, "barrier_eV": {"r²SCAN": 0.58, "HSE06": 0.69, "DD-PBE0": 0.72, "HISS": 0.87, "HSE06, relaxed": 0.7}, "barrier's_range_across_methods": {"eV": 0.29, "percent_of_their_mean": 41}, "zero-point_change_eV": -0.05, "rates": {"100 °C": {"prefactor_THz": 36.0, "log10_of_the_rate_per_second": {"r²SCAN": 5.7, "HSE06": 4.2, "DD-PBE0": 3.9, "HISS": 1.7, "HSE06, relaxed": 4.0}, "range_in_decades": 3.9}, "250 °C": {"prefactor_THz": 30.0, "log10_of_the_rate_per_second": {"r²SCAN": 7.8, "HSE06": 6.8, "DD-PBE0": 6.6, "HISS": 5.0, "HSE06, relaxed": 6.7}, "range_in_decades": 2.8}, "400 °C": {"prefactor_THz": 27.0, "log10_of_the_rate_per_second": {"r²SCAN": 9.1, "HSE06": 8.2, "DD-PBE0": 8.1, "HISS": 6.9, "HSE06, relaxed": 8.2}, "range_in_decades": 2.2}}}, {"hop": "the vacancy moves", "saddles_on_the_way": 1, "film's_change": {"furthest_move": "O by 1.87 Å", "move_over_0.5_Å": "4 O and 1 Ga", "bonds_broken": "1 In–O and 1 Ga–O", "bonds_made": "2 Ga–O and 1 Sn–O"}, "saddle": {"its_unstable_mode_moves_most": "O", "moving_O's_metals": "Ga at 1.91 Å (4 O), Sn at 2.02 Å (5 O), Ga at 2.05 Å (5 O)", "atoms_within_3.5_Å_of_the_moving_O_xyz": "O 0.00 0.00 0.00; Ga -1.52 -0.03 -1.16; Sn 1.96 -0.17 0.44; Ga -0.70 -1.47 1.25; O -1.83 -1.76 -0.28; O 1.13 -1.57 1.71; O -1.84 -0.32 2.17; O 2.55 -0.90 -1.33; O -1.06 1.01 -2.65; O -2.68 1.31 -0.61; O 2.65 1.66 0.19; Ga 1.47 -1.80 -2.48; In 0.01 2.60 2.26; O 1.74 1.47 2.65", "imaginary_wavenumber_cm⁻¹": 79}, "end": {"metals_about_the_emptied_site": "InGaSn"}, "end_over_the_start_eV": {"r²SCAN": 0.45, "HSE06": 0.43, "DD-PBE0": 0.43, "HISS": 0.46, "HSE06, relaxed": 0.44}, "barrier_eV": {"r²SCAN": 0.77, "HSE06": 0.74, "DD-PBE0": 0.74, "HISS": 0.77, "HSE06, relaxed": 0.74}, "barrier's_range_across_methods": {"eV": 0.03, "percent_of_their_mean": 4}, "zero-point_change_eV": 0.0, "rates": {"100 °C": {"prefactor_THz": 1.7, "log10_of_the_rate_per_second": {"r²SCAN": 1.9, "HSE06": 2.3, "DD-PBE0": 2.3, "HISS": 1.8, "HSE06, relaxed": 2.2}, "range_in_decades": 0.4}, "250 °C": {"prefactor_THz": 1.7, "log10_of_the_rate_per_second": {"r²SCAN": 4.9, "HSE06": 5.1, "DD-PBE0": 5.1, "HISS": 4.8, "HSE06, relaxed": 5.1}, "range_in_decades": 0.3}, "400 °C": {"prefactor_THz": 1.8, "log10_of_the_rate_per_second": {"r²SCAN": 6.5, "HSE06": 6.7, "DD-PBE0": 6.7, "HISS": 6.5, "HSE06, relaxed": 6.7}, "range_in_decades": 0.2}}}, {"hop": "the vacancy moves", "saddles_on_the_way": 3, "film's_change": {"furthest_move": "O by 2.59 Å", "move_over_0.5_Å": "9 O, 1 In and 2 Ga", "bonds_broken": "3 In–O, 1 Ga–O and 3 Sn–O", "bonds_made": "3 In–O, 4 Ga–O and 1 Sn–O"}, "saddle": {"its_unstable_mode_moves_most": "O", "moving_O's_metals": "Ga at 1.91 Å (4 O), Sn at 1.97 Å (6 O)", "atoms_within_3.5_Å_of_the_moving_O_xyz": "O 0.00 0.00 0.00; Ga 0.15 1.21 1.48; Sn 1.57 0.62 -1.03; O 1.20 2.23 0.36; O -1.51 0.64 2.03; Ga 0.21 -2.64 -0.35; O 1.84 -1.84 -0.68; O -1.38 -2.42 0.58; In -2.64 1.15 0.33; O -1.30 -1.80 -1.95; O 1.16 -0.49 -2.84; O -2.51 1.29 -1.86; O -1.58 2.99 0.59; O 1.07 1.10 3.11; Sn -1.32 -0.24 -3.20", "imaginary_wavenumber_cm⁻¹": 85}, "end": {"metals_about_the_emptied_site": "InSn2"}, "end_over_the_start_eV": {"r²SCAN": 0.89, "HSE06": 0.78, "DD-PBE0": 0.78, "HISS": 0.78, "HSE06, relaxed": 0.79}, "barrier_eV": {"r²SCAN": 1.55, "HSE06": 1.54, "DD-PBE0": 1.57, "HISS": 1.69, "HSE06, relaxed": 1.55}, "barrier's_range_across_methods": {"eV": 0.15, "percent_of_their_mean": 9}, "zero-point_change_eV": -0.03, "rates": {"100 °C": {"prefactor_THz": 26.0, "log10_of_the_rate_per_second": {"r²SCAN": -7.5, "HSE06": -7.5, "DD-PBE0": -7.7, "HISS": -9.5, "HSE06, relaxed": -7.5}, "range_in_decades": 2.0}, "250 °C": {"prefactor_THz": 23.0, "log10_of_the_rate_per_second": {"r²SCAN": -1.6, "HSE06": -1.5, "DD-PBE0": -1.7, "HISS": -2.9, "HSE06, relaxed": -1.5}, "range_in_decades": 1.4}, "400 °C": {"prefactor_THz": 22.0, "log10_of_the_rate_per_second": {"r²SCAN": 1.7, "HSE06": 1.8, "DD-PBE0": 1.6, "HISS": 0.7, "HSE06, relaxed": 1.8}, "range_in_decades": 1.1}}}]}, {"charge": "0", "start": {"vacant_O_site_in_the_perfect_film": {"its_metals_(and_how_many_O_each_has)": "Ga at 1.92 Å (4 O), Sn at 2.16 Å (6 O), Sn at 2.18 Å (6 O)", "Bader_charge_e": -1.34, "electron's_potential_energy_over_the_mean_at_O_eV": 0.47}, "trapped_electrons": {"of_the_highest_filled_level": "Sn with 4 O has 30% (and gains 1.00 e)"}}, "search": "13 relaxations at neighbouring places, 12 NEBs and 20 saddles", "ionising": "It can give electrons to the conduction band. In r²SCAN the lowest such way found has its top 0.33 eV over the start. That is only an upper bound, and has no rate, since the band lies well over its true edge at this k-point. That way is lower than any hop that was found at this charge, so in r²SCAN it would probably ionise first.", "hops": [{"hop": "the vacancy moves", "saddles_on_the_way": 1, "film's_change": {"furthest_move": "O by 3.34 Å", "move_over_0.5_Å": "5 O, 1 Ga and 1 Sn", "bonds_broken": "2 In–O, 1 Ga–O and 2 Sn–O", "bonds_made": "1 In–O and 3 Sn–O"}, "saddle": {"its_unstable_mode_moves_most": "O", "moving_O's_metals": "Ga at 1.87 Å (5 O), In at 2.12 Å (6 O), Sn at 2.41 Å (5 O)", "atoms_within_3.5_Å_of_the_moving_O_xyz": "O 0.00 0.00 0.00; Ga -1.08 0.46 -1.46; In 1.08 -1.28 1.30; Sn 0.14 2.01 1.33; O 0.28 1.59 -2.11; O 0.76 0.36 2.55; O -2.66 0.69 -0.45; O -1.23 -1.19 -2.42; O -1.72 -1.30 2.10; O 3.05 -0.14 0.63; In 2.65 1.70 -0.46; O 1.99 -2.52 -0.06; Sn -1.55 -2.62 -1.13; O -1.52 1.54 2.49", "imaginary_wavenumber_cm⁻¹": 104}, "end": {"trapped_electrons": {"of_the_highest_filled_level": "Sn with 4 O has 29% (and gains 0.92 e), In with 5 O has 5% (and gains 0.15 e)", "closest_of_those_metals": "Sn–In at 3.52 Å, against 3.78 in the perfect film"}, "metals_about_the_emptied_site": "InGaSn"}, "end_over_the_start_eV": {"r²SCAN": -0.73, "HSE06": -0.74, "DD-PBE0": -0.75, "HISS": -0.89}, "barrier_eV": {"r²SCAN": 1.49, "HSE06": 1.6, "DD-PBE0": 1.65, "HISS": 1.88}, "barrier's_range_across_methods": {"eV": 0.39, "percent_of_their_mean": 24}, "zero-point_change_eV": -0.06, "rates": {"100 °C": {"prefactor_THz": 150.0, "log10_of_the_rate_per_second": {"r²SCAN": -5.9, "HSE06": -7.4, "DD-PBE0": -8.0, "HISS": -11.2}, "range_in_decades": 5.3}, "250 °C": {"prefactor_THz": 130.0, "log10_of_the_rate_per_second": {"r²SCAN": -0.2, "HSE06": -1.3, "DD-PBE0": -1.7, "HISS": -4.0}, "range_in_decades": 3.8}, "400 °C": {"prefactor_THz": 120.0, "log10_of_the_rate_per_second": {"r²SCAN": 3.0, "HSE06": 2.1, "DD-PBE0": 1.8, "HISS": 0.0}, "range_in_decades": 2.9}}, "notes": ["At the saddle, a run in relaxed HSE06 failed.", "At the end, in r²SCAN, the highest filled level lies over the conduction edge or within 0.3 eV of it, so in a larger cell the band may take its electrons.", "At the end, relaxing in HSE06 led to another structure, with a move of 0.8 Å, so that has no value."]}], "notes": ["The search went on past any minimum in which its electrons stayed on the same two metals, or in the same lone pair of a Sn, Sb or Ge, and counted that as its own site."]}], "note_on_the_runs": "A run of rough relaxations has up to four, with the time of all and the steps of the longest.", "run_times": ["rough r²SCAN relaxations of a search, in our DFT code, 11 runs (151 atoms): 50 to 1,713 s each on 4 vCPUs (AMD EPYC, Intel Xeon).", "rough r²SCAN bands, with their saddles and descents, in our DFT code, 42 runs (151 atoms): 163 to 3,353 s each on 4 vCPUs (AMD EPYC, AMD EPYC 9755, Intel Xeon).", "r²SCAN saddle search and single point, in our DFT code, 5 runs (151 atoms): 199 to 320 s each on 8 vCPUs (AMD EPYC, AMD EPYC 9755, Intel Xeon).", "single points in HSE06, DD-PBE0, HISS, with the search for lower states, in our DFT code, 6 runs (151 atoms): 532 to 1,566 s each on 16 vCPUs (AMD EPYC, Intel Xeon).", "HSE06 saddle search and single point, in our DFT code, 3 runs (151 atoms): 818 to 1,177 s each on 16 vCPUs (AMD EPYC, Intel Xeon).", "r²SCAN relaxation and single point, in our DFT code, 4 runs (151 atoms): 145 to 335 s each on 8 vCPUs (AMD EPYC, AMD EPYC 9755, Intel Xeon).", "HSE06 relaxation and single point, in our DFT code, 3 runs (151 atoms): 318 to 960 s each on 16 vCPUs (AMD EPYC, Intel Xeon).", "the whole cell's rough r²SCAN force constants, by finite differences, in our DFT code, 5 runs (151 atoms): 2,207 to 7,565 s each on 16 vCPUs (AMD EPYC, Intel Xeon, Intel Xeon 6975P-C, Intel Xeon Platinum 8259CL).", "the whole cell's rough r²SCAN force constants, by finite differences, in our DFT code (151 atoms): 135 s on one H100.", "single points in HSE06, DD-PBE0, HISS, with the search for lower states, in our DFT code (151 atoms): 1,292 s on 32 vCPUs (AMD EPYC).", "single points in HSE06, DD-PBE0, HISS, with the search for lower states, in our DFT code (151 atoms): 78 s on one H100.", "HSE06 relaxation and single point, in our DFT code (151 atoms): 28 s on one H100."]}